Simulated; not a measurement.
{"property": "nucleation of a metal on a surface: a small cluster, flat against heaped", "metal": "Re", "atoms": 3, "substrate": "Pt(111)", "series": ["Re clusters on Pt(111), by the number of atoms", "Clusters of 3 atoms on Pt(111), by the metal", "Clusters of 3 Re atoms, by the substrate"], "slab": "The slab was cut from the bulk crystal, and its lowest 32 atoms are held. Its cell has 64 atoms.", "method": "Plane-wave PAW DFT, with a dipole correction, a 3×3 k-mesh and 0.15 eV of Gaussian smearing, from which the energies are extrapolated to none. r²SCAN+rVV10 (cutoff 570 eV) chose the structures. RPBE (420 eV) and PBEsol (420 eV) relaxed those again wherever they give a value, with no wider search. Each of these has its own lattice constant. In the DFT code each final energy had a search for lower electronic states with collinear spins, which doesn't try every magnetic order. There is no spin–orbit, zero-point or thermal term, and no vibrations were calculated. The free atom is in each method's lowest state, which needn't be the real atom's.", "search": "The learned potentials PET-MAD-S v1.6.0 and PET-OMat-S v1.0.0 (with D3) relaxed 200 random, grown and altered starts, and any that split or came within 4.3 Å of its periodic image was dropped. r²SCAN+rVV10 at 450 eV on a 2×2 k-mesh shifted off Γ began to relax 10 of their low structures, and went on with 6, of which 3 had the full settings. A potential also chose some of the relaxations' steps, but every structure here ends on DFT's own forces (at most 0.06 eV/Å, or 0.08 in the other relaxed methods).", "definitions": "A cluster is heaped if an atom sits on top of others, or stands over 1.2 Å above one and clearly further from the slab, so an upright one counts. Any other is called flat, and can be tilted, puckered or even three-dimensional. Either may be a saddle. One under which a bond of the slab has parted counts apart, as reacted. Reactions, alloying and defects weren't searched for. But for their difference, the energies are of the lower of flat and heaped, and a positive binding is a gain.", "known_errors": "This method missed our own marks against measurements. In r²SCAN+rVV10, dimers' binding on metals had a median error of 47% (0.09 eV; always guessing the measured median gives 34%), too strong in 6 of 14, with the right sign in 10 of 11 changes over 0.1 eV. Lone atoms' binding, nearly all on metals, had a median error of 26% (0.53 eV; always guessing the measured median gives 15%), too strong in 21 of 26, with the right sign in 48 of 62 changes over 0.1 eV. Whether the flat cluster of six is the lower gave the observed wetting in 50 of 59 pairs, and wrongly said 'wets' in 9 and 'does not wet' in 0, while guessing that metals alone are wetted gets 50. No nitride, silica or passivated face was among these. A search of twice the effort from another seed, on 25 random pairs of this sort, ended over 0.1 eV lower for 8 of 129 structures and as much higher for 1 (by at most 1.2 eV, or 11% of that one's binding against free atoms). It found 6 forms that the first hadn't, and missed 3. With a denser mesh (and a metal one layer thicker) or a wider sheet, the binding per atom of 12 clusters of four against free atoms moved by at most 0.09 eV (2%). Heaped less flat moved by at most 0.11 eV (10% of its mean size), but for one case whose new search missed the lowest heap, by 2.0 eV.", "doubts": ["Some of these results are doubtful; see the notes after them."], "energies_eV": {"heaped less flat, for the whole cluster (positive if flat is lower)": {"r²SCAN+rVV10": 1.59, "RPBE": 1.04, "PBEsol": 1.49}, "binding per atom, against lone adatoms": {"r²SCAN+rVV10": 0.84, "RPBE": 0.75, "PBEsol": 0.99}, "binding of the last atom, against a lone adatom": {"r²SCAN+rVV10": 1.53, "RPBE": 1.4, "PBEsol": 1.82}, "energy per atom over the bulk metal": {"r²SCAN+rVV10": 1.91, "RPBE": 1.78, "PBEsol": 2.0}, "binding per atom, against free atoms": {"r²SCAN+rVV10": 6.05, "RPBE": 5.27, "PBEsol": 6.78}}, "agreement_on_the_sign": {"heaped less flat, for the whole cluster (positive if flat is lower)": "all 3 methods agree", "binding per atom, against lone adatoms": "all 3 methods agree"}, "structures_in_r²SCAN+rVV10": {"surface_cell_ang": [[11.1, 0.0], [5.55, 9.62]], "flat": {"shape": "planar", "raised_atoms": 0, "distances_between_neighbours_ang": [2.38, 2.38, 2.43], "each_atom's_nearest_in_the_slab_ang": ["Pt 2.55, Pt 2.56, Pt 2.59", "Pt 2.56, Pt 2.56, Pt 2.60", "Pt 2.55, Pt 2.56, Pt 2.59"], "heights_over_the_clean_slab's_highest_atom_but_H_ang": [1.92, 1.93, 1.92], "largest_move_of_a_slab_atom_but_H_ang": 0.2, "bader_charge_e": 1.36, "atoms'_Hirshfeld_moments_muB": [0.9, -0.8, 0.9], "moment_of_the_cell_muB": 2.3, "work_function_eV": 4.98, "binding_within_the_cluster_lifted_off_and_frozen_eV": 6.22, "binding_of_that_frozen_cluster_to_the_slab_eV": 11.93, "distance_to_its_periodic_image_ang": 8.7, "atoms_from_its_middle_ang": ["Re 0.01 -1.39 0.00", "Re 1.18 0.68 0.01", "Re -1.20 0.71 0.00"], "nearest_slab_atoms_ang": ["Pt 0.00 1.80 -1.97", "Pt 1.56 -0.90 -1.97", "Pt -1.57 -0.90 -1.96", "Pt 0.00 -3.27 -1.78", "Pt -2.84 1.64 -1.78", "Pt 2.83 1.64 -1.77"]}, "heaped": {"shape": "planar", "raised_atoms": 1, "distances_between_neighbours_ang": [2.29, 2.3, 2.5], "each_atom's_nearest_in_the_slab_ang": ["Pt 2.40, Pt 2.54, Pt 2.55", "Pt 2.40, Pt 2.54, Pt 2.54", "Pt 3.94"], "heights_over_the_clean_slab's_highest_atom_but_H_ang": [1.78, 1.79, 3.71], "largest_move_of_a_slab_atom_but_H_ang": 0.27, "bader_charge_e": 1.2, "atoms'_Hirshfeld_moments_muB": [-0.6, -0.6, 1.1], "moment_of_the_cell_muB": 0.6, "work_function_eV": 4.54, "binding_within_the_cluster_lifted_off_and_frozen_eV": 6.45, "binding_of_that_frozen_cluster_to_the_slab_eV": 10.12, "distance_to_its_periodic_image_ang": 8.6, "atoms_from_its_middle_ang": ["Re 0.61 1.09 -0.64", "Re -0.63 -1.08 -0.64", "Re 0.02 -0.01 1.28"], "nearest_slab_atoms_ang": ["Pt -0.74 2.04 -2.39", "Pt -2.13 -0.39 -2.39", "Pt 2.33 1.94 -2.30", "Pt -0.52 -2.98 -2.31", "Pt 1.09 -0.63 -2.46"]}}, "lone_adatom": {"binding_against_the_free_atom_eV": {"r²SCAN+rVV10": 5.21, "RPBE": 4.52, "PBEsol": 5.79}, "in_r²SCAN+rVV10": {"each_atom's_nearest_in_the_slab_ang": ["Pt 2.32, Pt 2.32, Pt 2.32"], "heights_over_the_clean_slab's_highest_atom_but_H_ang": [1.5], "largest_move_of_a_slab_atom_but_H_ang": 0.32, "bader_charge_e": 0.74, "atoms'_Hirshfeld_moments_muB": [1.1], "moment_of_the_cell_muB": -1.6, "work_function_eV": 5.28}}, "free_atom's_unpaired_electrons": {"r²SCAN+rVV10": 5.0, "RPBE": 5.0, "PBEsol": 5.0}, "bulk_metal_cohesive_energy_eV": {"r²SCAN+rVV10": 7.96, "RPBE": 7.04, "PBEsol": 8.79}, "clean_slab_in_r²SCAN+rVV10": {"work_function_eV": 5.83}, "other_runs": "Those of the lone adatom, the clean slab and the other references are in this pair's record of two atoms, and each smaller cluster's in its own.", "notes_on_the_results": {"doubts": ["The program questioned the state or energy of the flat cluster of 2 in r²SCAN+rVV10 (unconfirmed_state), the flat cluster in r²SCAN+rVV10 (unconfirmed_state) and the clean slab in r²SCAN+rVV10 (unconfirmed_nonmagnetic_state)."]}, "run_times": ["search for a cluster's structures on the learned potential PET-MAD-S v1.6.0 (67 atoms): 255 s on 8 vCPUs (Intel Xeon).", "search for a cluster's structures on the learned potential PET-OMat-S v1.0.0 (67 atoms): 230 s on 8 vCPUs (AMD EPYC).", "r²SCAN+rVV10 points of a first look at a cluster (first steps chosen on PET-MAD-S v1.6.0, corrected to them), in the DFT code, 4 runs (67 atoms): 22 to 25 s each on one H100.", "r²SCAN+rVV10 points of a first look at a cluster (first steps chosen on PET-OMat-S v1.0.0, corrected to them), in the DFT code, 6 runs (67 atoms): 19 to 47 s each on one H100.", "r²SCAN+rVV10 points that relax a cluster (first steps chosen on PET-OMat-S v1.0.0, corrected to them), in the DFT code, 2 runs (67 atoms): 13 to 27 s each on one H100.", "r²SCAN+rVV10 points that relax a cluster (first steps chosen on PET-MAD-S v1.6.0, corrected to them), in the DFT code, 2 runs (67 atoms): 24 to 35 s each on one H100.", "r²SCAN+rVV10 points that relax a cluster, with the search for lower states (first steps chosen on PET-MAD-S v1.6.0, corrected to them), in the DFT code, 3 runs (67 atoms): 92 to 262 s each on one H100.", "RPBE points that relax a cluster, with the search for lower states (first steps chosen on PET-MAD-S v1.6.0, corrected to them), in the DFT code, 2 runs (67 atoms): 44 to 50 s each on one H100.", "PBEsol points that relax a cluster, with the search for lower states (first steps chosen on PET-MAD-S v1.6.0, corrected to them), in the DFT code, 2 runs (67 atoms): 41 to 43 s each on one H100.", "r²SCAN+rVV10 single points of a cluster lifted off its slab, with the search for lower states, in the DFT code, 2 runs (3 atoms): 16 to 25 s each on one H100."]}